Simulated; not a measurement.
{"series": "Adsorption of SiH4 on monoclinic ZrO₂(-111), beyond DFT", "what_changes": "how the surface is ended", "about": "These values are gathered from the members' own records, and the series may have further members that aren't given here. A pair of members is compared in the methods that have both. The methods disagree on it if two put it in opposite orders, each by more than any stated margin, and it's otherwise too close to tell if one is within that margin. Signs are counted likewise. A percentage is null where the mean size is within the margin. Agreement between methods doesn't show that they're right.", "quantities": [{"quantity": "adsorption energy, in eV", "methods_and_checks": ["Plane-wave PAW DFT, with one adsorbate in a periodic slab's cell. A learned potential proposed the poses, r²SCAN+rVV10 relaxed the best, and the other functionals took its lowest structure, which they relaxed again on metals and left as it was elsewhere, so another form may be lower in them. Each value is for the lowest structure found in which the adsorbate stays whole, counted from the clean slab and the free adsorbate, and is negative for binding. A member that reacted in every start, or in effect in its lowest structure, is missing. Reactions weren't searched for and no barrier was calculated, so a member with no remark on a lower product may be only metastable too. Members can also differ in their cell, as each one's coverage shows, and unlike surfaces in their slab's thickness and in how fully they're ended. The methods beyond DFT are single points on r²SCAN+rVV10's structures. The RPA takes the whole slab and PBEsol's orbitals, and rSE adds renormalised single excitations. A CCSD(T)-corrected value is RPA+rSE's on the slab, or failing that r²SCAN+rVV10's, plus CCSD(T)'s difference from it on a capped cluster."], "members": [{"member": "bare monoclinic ZrO₂(-111)", "note": "0.8 per nm²; Si bonded to the surface's O at 1.73 Å; the search also met a lower product of a reaction, at -0.81 eV in r²SCAN+rVV10; in r²SCAN+rVV10 its class is unchecked against measurements; in RPA+rSE its class is unchecked against measurements", "RPA+rSE": -0.63, "RPA": -0.44, "r²SCAN+rVV10": -0.7, "rev-vdW-DF2": -0.44, "RPBE-D3": -0.3, "HSE06-D3": -0.88, "ωB97M-V": -0.71}, {"member": "fluorinated monoclinic ZrO₂(-111), with 18.0 F per nm²", "note": "0.8 per nm²; H partly bonded to the surface's Zr at 2.45 Å; counted from a metastable form of the clean slab; in r²SCAN+rVV10 its class is unchecked against measurements; in RPA+rSE its class is unchecked against measurements", "RPA+rSE": -0.31, "RPA": -0.22, "r²SCAN+rVV10": -0.31, "rev-vdW-DF2": -0.23, "RPBE-D3": -0.18, "HSE06-D3": -0.38, "ωB97M-V": -0.34}, {"member": "hydroxylated monoclinic ZrO₂(-111), with 4.5 bridging OH per nm²", "note": "0.8 per nm²; H bonded to the surface's Zr at 2.04 Å, with 1 Zr–O bond of the slab opened; in r²SCAN+rVV10 its class is unchecked against measurements; in RPA+rSE its class is unchecked against measurements", "RPA+rSE": -0.55, "RPA": -0.53, "r²SCAN+rVV10": -0.84, "rev-vdW-DF2": -0.53, "RPBE-D3": -0.41, "HSE06-D3": -1.15, "ωB97M-V": -0.77}], "agreement": {"margin": 0.05, "all methods": {"on_each_member's_sign": {"agree": 3, "disagree": 0}, "on_each_pair's_order": {"agree": 2, "disagree": 1}}, "RPA against RPA+rSE": {"on_each_member's_sign": {"agree": 3, "disagree": 0}, "on_each_pair's_order": {"agree": 2, "disagree": 1}, "mean_difference": 0.1, "mean_absolute_difference_as_percent_of_the_mean_size": 20.1, "mean_absolute_difference_in_changes_between_members_as_percent_of_their_mean_size": 53.1}, "r²SCAN+rVV10 against RPA+rSE": {"on_each_member's_sign": {"agree": 3, "disagree": 0}, "on_each_pair's_order": {"agree": 2, "disagree": 1}, "mean_difference": -0.12, "mean_absolute_difference_as_percent_of_the_mean_size": 24.2, "mean_absolute_difference_in_changes_between_members_as_percent_of_their_mean_size": 90.6}, "rev-vdW-DF2 against RPA+rSE": {"on_each_member's_sign": {"agree": 3, "disagree": 0}, "on_each_pair's_order": {"agree": 2, "disagree": 1}, "mean_difference": 0.0967, "mean_absolute_difference_as_percent_of_the_mean_size": 19.5, "mean_absolute_difference_in_changes_between_members_as_percent_of_their_mean_size": 53.1}, "RPBE-D3 against RPA+rSE": {"on_each_member's_sign": {"agree": 3, "disagree": 0}, "on_each_pair's_order": {"agree": 2, "disagree": 1}, "mean_difference": 0.2, "mean_absolute_difference_as_percent_of_the_mean_size": 40.3, "mean_absolute_difference_in_changes_between_members_as_percent_of_their_mean_size": 62.5}, "HSE06-D3 against RPA+rSE": {"on_each_member's_sign": {"agree": 3, "disagree": 0}, "on_each_pair's_order": {"agree": 2, "disagree": 1}, "mean_difference": -0.307, "mean_absolute_difference_as_percent_of_the_mean_size": 61.7, "mean_absolute_difference_in_changes_between_members_as_percent_of_their_mean_size": 165.6}, "ωB97M-V against RPA+rSE": {"on_each_member's_sign": {"agree": 3, "disagree": 0}, "on_each_pair's_order": {"agree": 2, "disagree": 1}, "mean_difference": -0.11, "mean_absolute_difference_as_percent_of_the_mean_size": 22.1, "mean_absolute_difference_in_changes_between_members_as_percent_of_their_mean_size": 59.4}}}]}